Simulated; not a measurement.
{"material": "P4₂/mnm SnO₂(100) on Pnma YScO₃(001)", "family": "junctions of semiconductors and insulators", "design": {"substrate": "YScO3", "film": "SnO2", "fit": 1}, "method": "One abrupt interface between two stoichiometric slabs in vacuum, at 0 K, with the film strained to the substrate. Indices are on the axes of each space group's standard setting. Each crystal was relaxed beforehand in r²SCAN+rVV10 in VASP. The learned potential PET-MAD ranked its faces and endings, and with D3 chose the arrangement, and but for magnetic metals and some other magnets set the film's thinning and inner displacements and each slab's far face, which DFT holds as they are. r²SCAN+rVV10 in our DFT code (PAW, 480 eV, dipole correction) relaxed up to 6 Å on each side of the interface, and the same atoms of each slab alone, for up to three pairs of endings. The values are those of the pair with the highest work of separation less the cost of its two cuts, which is the potential's less what the bare slabs gain in DFT. Band edges are those of the unstrained bulk crystals in HSE06, plus any spin–orbit shift from r²SCAN in VASP, lined up by the atoms' potentials in each slab's middle, and followed to the interface along any field there.", "check_against_measurements": {"summary": "The valence offsets were compared with published measurements on 103 pairs, whatever face was measured, and the conduction offsets on 40, many of them derived from measured gaps. They were 0.91 and 0.93 eV off (root mean square). Half of the valence offsets were within 0.38 eV, but 19 missed by over 1 eV, and the worst by 3.9 eV. Sorted afterwards, those with a face that is said to be made neutral by a partly filled plane, or with a warning of a field, did no better than predicting no change, and those with a gap of over 6 eV were about 1.2 eV off. The work and the dipole are unchecked. About a fifth of the library was added after this comparison: most of its magnets, ordered alloys and semimetals, every crystal of over 24 atoms, and those with Pr, Nd or a noble gas.", "properties": {"valence offset": {"bar": "missed, with a mean error in a change of 0.92 eV, against a bar of 0.35 and 1.76 for predicting no change", "least_change_taken_as_resolved": "0.95 eV"}, "conduction offset": {"bar": "missed, with a mean error in a change of 0.70 eV, against a bar of 0.35 and 1.42 for predicting no change", "least_change_taken_as_resolved": "0.95 eV"}}}, "warnings": ["Nothing tests how far the two crystals would react in time, or whether this interface could be grown. Other faces, endings or oxygen contents can give very different values."], "caution": "Some of these results are doubtful; see the notes after them.", "substrate": {"formula": "YScO3", "space_group": "Pnma", "lattice_lengths_A": [5.715, 7.888, 5.417], "face": "(001)", "cells_in_the_ending": 1, "outer_planes_before_relaxing": "O₂, O at 0.3 Å, Y₂Sc₂ at 1.0 Å, O at 1.7 Å", "on_the_relaxed_bare_face": "each element's outermost atom lies at a depth of 0.0 Å for O, 0.7 Å for Y and 0.8 Å for Sc", "hse06_gap_eV": 6.3, "r2scan_rvv10_gap_without_spin_orbit_coupling_eV": 5.03, "spin_orbit_coupling_included": true, "bare_ionisation_energy_eV": 6.73, "bare_electron_affinity_eV": 0.42}, "film": {"formula": "SnO2", "space_group": "P4_2/mnm", "lattice_lengths_A": [4.752, 4.752, 3.205], "face": "(100)", "cells_in_the_ending": 1, "outer_planes_before_relaxing": "O, Sn at 0.9 Å, O at 1.8 Å, O at 2.4 Å", "on_the_relaxed_bare_face": "each element's outermost atom lies at a depth of 0.0 Å for O and 1.0 Å for Sn", "note": "The lattice lengths are the unstrained crystal's, and the bare levels the strained film's.", "hse06_gap_eV": 2.85, "r2scan_rvv10_gap_without_spin_orbit_coupling_eV": 1.75, "spin_orbit_coupling_included": true, "bare_ionisation_energy_eV": 9.15, "bare_electron_affinity_eV": 6.29}, "fit": "3 cells of SnO₂(100) on 1 of YScO₃(001), with [01-1] along [100], in 45.1 Å² and 142 atoms; the film is strained by +1.6% and −2.9% in the plane and +1.0% along its normal", "values": {"valence_offset_eV": 0.14, "conduction_offset_eV": -3.31, "work_of_separation_J_per_m2": 3.0, "shortest_distance_across_A": 1.98, "interface_dipole_eV": 2.56, "alignment": "between types I and II, as the two valence edges are nearly level"}, "standard_errors": {}, "definitions": {"valence_offset_eV": "The film's valence edge less the substrate's.", "conduction_offset_eV": "The film's conduction edge less the substrate's.", "work_of_separation_J_per_m2": "The energy to part the interface into two relaxed slabs, with the film still strained.", "shortest_distance_across_A": "The shortest distance between an atom of the substrate and one of the film.", "interface_dipole_eV": "How far joining raises the film's levels against the substrate's, from where a common vacuum level puts them."}, "search": ["the learned potential PET-MAD, with D3's dispersion, relaxed 32 placings, and has a work of separation of 3.01 J/m² for this one", "YScO₃ ends, before relaxing and in one cell of its face, in O₂, O at 0.3 Å, Y₂Sc₂ at 1.0 Å, O at 1.7 Å", "SnO₂ ends, before relaxing and in one cell of its face, in O, Sn at 0.9 Å, O at 1.8 Å, O at 2.4 Å"], "other_endings": [], "bonding": "shortest distance across 1.98 Å (Sn–O, the film's atom first); contacts within 1.17 times their covalent radii and 0.7 Å of both atoms' shortest: Sn–O 6.7 per nm² at 1.98–2.15 Å, O–Sc 4.4 per nm² at 2.06–2.19 Å, O–Y 6.7 per nm² at 2.12–2.66 Å", "structure": {"cell_A": [[5.715, 0.0, 0.0], [0.0, 7.888, 0.0], [0.0, 0.0, 51.2]], "symbols": "O O O Y Sc Sc Y O O O O O O Y Sc Sc Y O O O O O O Y Sc Sc Y O O O O O O Y Sc Sc Y O O O O O O Y Sc Sc Y O O O O O O Y Sc Sc Y O O O O O O Y Sc Sc Y O O O O Sn O O Sn O O Sn O O Sn O O Sn O O Sn O O Sn O O Sn O O Sn O O Sn O O Sn O O Sn O O Sn O O Sn O O Sn O O Sn O O Sn O O Sn O O Sn O O Sn O O Sn O O Sn O O Sn O O Sn O", "substrate_atoms": 70, "positions_from_the_learned_potential_A": [[2.09, 3.76, 6.86], [2.09, 0.18, 6.86], [0.33, 5.92, 7.13], [3.08, 1.97, 7.6], [0.22, 7.85, 7.65], [0.22, 3.98, 7.64], [2.61, 5.92, 7.63], [5.35, 1.97, 7.89], [4.06, 4.49, 8.71], [4.07, 7.34, 8.72], [1.08, 4.36, 9.4], [1.09, 7.46, 9.4], [2.53, 1.97, 9.67], [5.36, 5.91, 10.18], [2.9, 7.87, 10.35], [2.9, 3.96, 10.35], [0.38, 1.97, 10.46], [3.2, 5.92, 11.05], [4.61, 3.38, 11.39], [4.61, 0.57, 11.39], [1.76, 3.41, 12.02], [1.76, 0.53, 12.02], [0.33, 5.92, 12.35], [3.22, 1.97, 12.94], [0.0, 0.0, 13.05], [0.0, 3.94, 13.05], [2.49, 5.92, 13.15], [5.39, 1.97, 13.75], [3.96, 4.48, 14.07], [3.96, 7.36, 14.07], [1.1, 4.48, 14.73], [1.1, 7.36, 14.73], [2.53, 1.97, 15.05], [5.35, 5.92, 15.65], [2.86, 0.0, 15.76], [2.86, 3.94, 15.76], [0.36, 1.97, 15.86], [3.18, 5.92, 16.46], [4.61, 3.41, 16.78], [4.61, 0.53, 16.78], [1.76, 3.41, 17.44], [1.76, 0.53, 17.44], [0.33, 5.92, 17.76], [3.22, 1.97, 18.36], [0.0, 0.0, 18.46], [0.0, 3.94, 18.46], [2.49, 5.92, 18.57], [5.39, 1.97, 19.17], [3.96, 4.48, 19.49], [3.96, 7.36, 19.49], [1.13, 4.52, 20.09], [1.07, 7.4, 20.16], [2.52, 1.97, 20.46], [5.34, 5.92, 21.04], [2.85, 7.87, 21.22], [2.83, 3.93, 21.12], [0.35, 1.84, 21.3], [3.17, 5.9, 21.83], [4.6, 3.34, 22.13], [4.55, 0.49, 22.34], [1.77, 3.48, 22.85], [1.69, 0.61, 22.78], [0.29, 5.86, 23.11], [3.26, 2.03, 23.72], [0.07, 7.8, 24.05], [5.67, 3.93, 23.77], [2.48, 5.69, 23.96], [5.49, 1.91, 24.69], [3.88, 4.25, 24.78], [1.46, 7.08, 25.23], [1.38, 6.86, 44.34], [5.65, 7.82, 43.32], [5.71, 5.89, 42.46], [1.01, 0.66, 41.77], [2.74, 7.79, 40.89], [4.44, 7.0, 39.98], [1.58, 7.0, 39.41], [5.61, 7.79, 38.49], [0.13, 5.98, 37.54], [1.08, 0.72, 37.05], [2.75, 7.79, 36.1], [4.42, 6.98, 35.15], [1.56, 6.98, 34.65], [5.61, 7.79, 33.7], [0.13, 5.98, 32.74], [1.08, 0.72, 32.25], [2.75, 7.79, 31.3], [4.43, 6.99, 30.37], [1.6, 6.99, 29.8], [5.6, 7.8, 28.95], [0.13, 5.99, 27.93], [1.0, 0.74, 27.49], [2.7, 7.79, 26.6], [4.21, 6.95, 25.3], [5.19, 1.6, 44.34], [3.75, 2.57, 43.32], [3.81, 0.63, 42.46], [4.82, 3.29, 41.77], [0.84, 2.53, 40.89], [2.54, 1.74, 39.98], [5.39, 1.74, 39.41], [3.7, 2.53, 38.49], [3.94, 0.72, 37.54], [4.89, 3.35, 37.05], [0.84, 2.53, 36.1], [2.51, 1.72, 35.15], [5.37, 1.72, 34.65], [3.7, 2.53, 33.7], [3.94, 0.72, 32.74], [4.89, 3.35, 32.25], [0.84, 2.53, 31.3], [2.52, 1.72, 30.35], [5.36, 1.75, 29.84], [3.69, 2.54, 28.89], [3.92, 0.69, 27.99], [4.87, 3.34, 27.39], [0.82, 2.51, 26.49], [2.54, 1.74, 25.69], [3.28, 4.23, 44.34], [1.84, 5.2, 43.32], [1.9, 3.26, 42.46], [2.91, 5.92, 41.77], [4.65, 5.16, 40.89], [0.63, 4.37, 39.98], [3.49, 4.37, 39.41], [1.8, 5.16, 38.49], [2.03, 3.35, 37.54], [2.98, 5.98, 37.05], [4.65, 5.16, 36.1], [0.61, 4.35, 35.15], [3.47, 4.35, 34.65], [1.8, 5.16, 33.7], [2.03, 3.35, 32.74], [2.98, 5.98, 32.25], [4.65, 5.16, 31.3], [0.62, 4.37, 30.36], [3.49, 4.37, 29.82], [1.8, 5.14, 28.89], [2.0, 3.32, 27.99], [3.01, 5.91, 27.4], [4.72, 5.18, 26.46], [0.8, 4.39, 25.57]], "relaxed_positions_A": [[2.09, 3.76, 6.86], [2.09, 0.18, 6.86], [0.33, 5.92, 7.13], [3.08, 1.97, 7.6], [0.22, 7.85, 7.65], [0.22, 3.98, 7.64], [2.61, 5.92, 7.63], [5.35, 1.97, 7.89], [4.06, 4.49, 8.71], [4.07, 7.34, 8.72], [1.08, 4.36, 9.4], [1.09, 7.46, 9.4], [2.53, 1.97, 9.67], [5.36, 5.91, 10.18], [2.9, 7.87, 10.35], [2.9, 3.96, 10.35], [0.38, 1.97, 10.46], [3.2, 5.92, 11.05], [4.61, 3.38, 11.39], [4.61, 0.57, 11.39], [1.76, 3.41, 12.02], [1.76, 0.53, 12.02], [0.33, 5.92, 12.35], [3.22, 1.97, 12.94], [0.0, 0.0, 13.05], [0.0, 3.94, 13.05], [2.49, 5.92, 13.15], [5.39, 1.97, 13.75], [3.96, 4.48, 14.07], [3.96, 7.36, 14.07], [1.1, 4.48, 14.73], [1.1, 7.36, 14.73], [2.53, 1.97, 15.05], [5.35, 5.92, 15.65], [2.86, 0.0, 15.76], [2.86, 3.94, 15.76], [0.36, 1.97, 15.86], [3.18, 5.92, 16.46], [4.61, 3.41, 16.78], [4.61, 0.53, 16.78], [1.76, 3.41, 17.44], [1.76, 0.53, 17.44], [0.33, 5.92, 17.76], [3.22, 1.97, 18.36], [0.0, 0.0, 18.46], [0.0, 3.94, 18.46], [2.49, 5.92, 18.57], [5.39, 1.97, 19.17], [3.96, 4.48, 19.49], [3.96, 7.36, 19.49], [1.12, 4.52, 20.1], [1.07, 7.41, 20.17], [2.53, 1.97, 20.47], [5.33, 5.92, 21.03], [2.85, 7.87, 21.22], [2.83, 3.93, 21.12], [0.35, 1.83, 21.28], [3.17, 5.89, 21.84], [4.61, 3.34, 22.14], [4.56, 0.49, 22.35], [1.78, 3.48, 22.87], [1.69, 0.61, 22.79], [0.3, 5.86, 23.12], [3.27, 2.03, 23.72], [0.08, 7.8, 24.04], [5.68, 3.94, 23.76], [2.48, 5.68, 23.96], [5.5, 1.91, 24.7], [3.89, 4.25, 24.79], [1.46, 7.08, 25.23], [1.38, 6.86, 44.34], [5.65, 7.82, 43.31], [5.71, 5.89, 42.45], [1.01, 0.66, 41.76], [2.74, 7.79, 40.88], [4.44, 7.0, 39.97], [1.58, 7.0, 39.4], [5.61, 7.79, 38.49], [0.13, 5.98, 37.54], [1.08, 0.72, 37.04], [2.75, 7.79, 36.09], [4.42, 6.98, 35.14], [1.56, 6.98, 34.64], [5.61, 7.79, 33.69], [0.13, 5.98, 32.74], [1.08, 0.72, 32.24], [2.75, 7.79, 31.29], [4.44, 6.99, 30.37], [1.6, 6.99, 29.81], [5.61, 7.8, 28.94], [0.13, 5.99, 27.94], [1.01, 0.74, 27.49], [2.7, 7.8, 26.59], [4.22, 6.95, 25.31], [5.19, 1.6, 44.34], [3.75, 2.57, 43.31], [3.81, 0.63, 42.45], [4.82, 3.29, 41.76], [0.84, 2.53, 40.88], [2.54, 1.74, 39.97], [5.39, 1.74, 39.4], [3.7, 2.53, 38.49], [3.94, 0.72, 37.54], [4.89, 3.35, 37.04], [0.85, 2.53, 36.09], [2.51, 1.72, 35.14], [5.37, 1.72, 34.64], [3.7, 2.53, 33.69], [3.94, 0.72, 32.74], [4.89, 3.35, 32.24], [0.85, 2.53, 31.29], [2.52, 1.73, 30.35], [5.36, 1.74, 29.85], [3.69, 2.54, 28.88], [3.92, 0.68, 27.99], [4.87, 3.34, 27.39], [0.82, 2.51, 26.48], [2.55, 1.75, 25.7], [3.29, 4.23, 44.34], [1.84, 5.2, 43.31], [1.9, 3.26, 42.45], [2.92, 5.92, 41.76], [4.65, 5.16, 40.88], [0.63, 4.37, 39.97], [3.49, 4.37, 39.4], [1.8, 5.16, 38.49], [2.04, 3.35, 37.54], [2.99, 5.98, 37.04], [4.66, 5.16, 36.09], [0.61, 4.35, 35.14], [3.47, 4.35, 34.64], [1.8, 5.16, 33.69], [2.04, 3.35, 32.74], [2.99, 5.98, 32.24], [4.66, 5.16, 31.29], [0.63, 4.37, 30.36], [3.49, 4.37, 29.82], [1.8, 5.15, 28.88], [1.99, 3.32, 27.99], [3.02, 5.92, 27.41], [4.72, 5.18, 26.45], [0.8, 4.4, 25.58]], "largest_force_eV_per_A": 0.045}, "notes_on_the_results": {"warnings": ["The joined cell has rearranged, moving an atom of O in YScO₃ by 2.5 Å, and another search could end elsewhere."]}, "run_times": ["structure search with the learned potential PET-MAD and D3 (142 atoms): 488 s on 16 vCPUs (AMD EPYC).", "r²SCAN+rVV10 potentials and edges of a bulk crystal in our DFT code, 2 runs (6 to 20 atoms): 6 to 13 s each on 16 vCPUs (AMD EPYC, Intel Xeon).", "HSE06 band edges of a bulk crystal in our DFT code (20 atoms): 14 s on 60 vCPUs (AMD EPYC).", "HSE06 band edges of a bulk crystal in our DFT code (6 atoms): 5 s on 16 vCPUs (AMD EPYC).", "r²SCAN+rVV10 relaxation of a slab in our DFT code, 3 runs (70 to 142 atoms): 49 to 219 s each on 16 vCPUs (AMD EPYC).", "r²SCAN+rVV10 single point of a slab in our DFT code, 3 runs (70 to 142 atoms): 47 to 206 s each on 16 vCPUs (AMD EPYC)."]}